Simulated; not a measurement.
{"material": "P4/nmm LaSF(001) on C2/c V₂Se₉(110)", "family": "junctions of semiconductors and insulators", "design": {"substrate": "V2Se9", "film": "LaSF", "fit": 1}, "method": "One abrupt interface between two stoichiometric slabs in vacuum, at 0 K, with the film strained to the substrate. Indices are on the axes of each space group's standard setting. Each crystal was relaxed beforehand in r²SCAN+rVV10 in VASP. The learned potential PET-MAD ranked its faces and endings, and with D3 chose the arrangement, and but for magnetic metals and some other magnets set the film's thinning and inner displacements and each slab's far face, which DFT holds as they are. r²SCAN+rVV10 in our DFT code (PAW, 480 eV, dipole correction) relaxed up to 6 Å on each side of the interface, and the same atoms of each slab alone, for up to three pairs of endings. The values are those of the pair with the highest work of separation less the cost of its two cuts, which is the potential's less what the bare slabs gain in DFT. Band edges are those of the unstrained bulk crystals in HSE06, plus any spin–orbit shift from r²SCAN in VASP, lined up by the atoms' potentials in each slab's middle, and followed to the interface along any field there.", "check_against_measurements": {"summary": "The valence offsets were compared with published measurements on 103 pairs, whatever face was measured, and the conduction offsets on 40, many of them derived from measured gaps. They were 0.91 and 0.93 eV off (root mean square). Half of the valence offsets were within 0.38 eV, but 19 missed by over 1 eV, and the worst by 3.9 eV. Sorted afterwards, those with a face that is said to be made neutral by a partly filled plane, or with a warning of a field, did no better than predicting no change, and those with a gap of over 6 eV were about 1.2 eV off. The work and the dipole are unchecked. About a fifth of the library was added after this comparison: most of its magnets, ordered alloys and semimetals, every crystal of over 24 atoms, and those with Pr, Nd or a noble gas.", "properties": {"valence offset": {"bar": "missed, with a mean error in a change of 0.92 eV, against a bar of 0.35 and 1.76 for predicting no change", "least_change_taken_as_resolved": "0.95 eV"}, "conduction offset": {"bar": "missed, with a mean error in a change of 0.70 eV, against a bar of 0.35 and 1.42 for predicting no change", "least_change_taken_as_resolved": "0.95 eV"}}}, "warnings": ["Nothing tests how far the two crystals would react in time, or whether this interface could be grown. Other faces, endings or oxygen contents can give very different values."], "caution": "Some of these results are doubtful; see the notes after them.", "substrate": {"formula": "V2Se9", "space_group": "C2/c", "lattice_lengths_A": [10.542, 12.554, 8.15], "face": "(110)", "cells_in_the_ending": 1, "outer_planes_before_relaxing": "Se, Se at 0.7 Å, VSe at 1.1 Å, Se₄ at 2.4 Å (the cut goes through a plane of Se₂, and leaves it partly filled, with Se)", "on_the_relaxed_bare_face": "each element's outermost atom lies at a depth of 0.0 Å for Se and 1.7 Å for V", "hse06_gap_eV": 1.53, "r2scan_rvv10_gap_without_spin_orbit_coupling_eV": 0.8, "spin_orbit_coupling_included": true, "bare_ionisation_energy_eV": 5.75, "bare_electron_affinity_eV": 4.22}, "film": {"formula": "LaSF", "space_group": "P4/nmm", "lattice_lengths_A": [4.039, 4.039, 6.932], "face": "(001)", "cells_in_the_ending": 1, "outer_planes_before_relaxing": "S, La at 0.8 Å, F₂ at 2.4 Å", "on_the_relaxed_bare_face": "each element's outermost atom lies at a depth of 0.0 Å for S, 0.9 Å for La and 2.5 Å for F", "note": "The lattice lengths are the unstrained crystal's, and the bare levels the strained film's.", "hse06_gap_eV": 2.35, "r2scan_rvv10_gap_without_spin_orbit_coupling_eV": 1.82, "spin_orbit_coupling_included": true, "bare_ionisation_energy_eV": 6.97, "bare_electron_affinity_eV": 4.62}, "fit": "4 cells of LaSF(001) on 1 of V₂Se₉(110), with [010] along [001], in 66.6 Å² and 138 atoms; the film is strained by +4.6% and −2.3% in the plane and −1.1% along its normal", "values": {"valence_offset_eV": -0.93, "conduction_offset_eV": -0.11, "work_of_separation_J_per_m2": 0.35, "shortest_distance_across_A": 2.99, "interface_dipole_eV": 0.29, "alignment": "between types I and II, as the two conduction edges are nearly level"}, "standard_errors": {}, "definitions": {"valence_offset_eV": "The film's valence edge less the substrate's.", "conduction_offset_eV": "The film's conduction edge less the substrate's.", "work_of_separation_J_per_m2": "The energy to part the interface into two relaxed slabs, with the film still strained.", "shortest_distance_across_A": "The shortest distance between an atom of the substrate and one of the film.", "interface_dipole_eV": "How far joining raises the film's levels against the substrate's, from where a common vacuum level puts them."}, "search": ["the learned potential PET-MAD, with D3's dispersion, relaxed 32 placings, and has a work of separation of 0.42 J/m² for this one", "V₂Se₉ ends, before relaxing and in one cell of its face, in Se, Se at 0.7 Å, VSe at 1.1 Å, Se₄ at 2.4 Å (the cut goes through a plane of Se₂, and leaves it partly filled, with Se)", "LaSF ends, before relaxing and in one cell of its face, in S, La at 0.8 Å, F₂ at 2.4 Å"], "other_endings": [], "bonding": "shortest distance across 2.99 Å (S–Se, the film's atom first); contacts within 1.17 times their covalent radii and 0.7 Å of both atoms' shortest: La–Se 4.5 per nm² at 3.07–3.60 Å", "structure": {"cell_A": [[8.15, 0.0, 0.0], [-0.555, 8.178, 0.0], [0.0, 0.0, 57.6]], "symbols": "Se Se V Se Se Se Se Se V Se Se Se Se V Se Se Se Se Se V Se Se Se Se V Se Se Se Se Se V Se Se Se Se V Se Se Se Se Se V Se Se Se Se V Se Se Se Se Se V Se Se Se Se V Se Se Se Se Se V Se Se S La F F La S S La F F La S S La F F La S S La F F La S S La F F La S S La F F La S S La F F La S S La F F La S S La F F La S S La F F La S S La F F La S S La F F La S", "substrate_atoms": 66, "positions_from_the_learned_potential_A": [[5.01, 5.8, 6.74], [3.11, 3.16, 7.58], [5.43, 4.1, 8.4], [7.03, 5.81, 7.85], [1.71, 4.21, 9.16], [5.54, 1.68, 8.74], [2.64, 7.87, 9.32], [1.18, 0.81, 9.29], [3.16, 2.19, 9.93], [7.37, 3.02, 9.55], [4.41, 4.62, 10.36], [0.35, 6.11, 11.42], [6.15, 7.09, 11.43], [2.14, 0.2, 11.54], [4.25, 1.51, 12.08], [2.25, 2.63, 12.23], [7.84, 0.73, 12.38], [2.79, 6.32, 12.39], [6.31, 4.3, 13.55], [7.31, 6.61, 13.65], [1.61, 7.54, 14.02], [0.14, 4.53, 14.7], [5.24, 7.46, 14.8], [3.77, 4.44, 15.48], [6.21, 5.37, 15.85], [7.22, 7.68, 15.95], [2.58, 5.66, 17.11], [6.24, 3.07, 17.12], [3.7, 1.15, 17.32], [1.72, 2.32, 17.34], [3.79, 3.6, 17.97], [7.42, 4.9, 18.03], [5.0, 5.89, 18.08], [0.93, 7.55, 19.47], [7.21, 0.36, 19.52], [2.69, 1.66, 19.58], [4.77, 2.94, 20.21], [2.79, 4.11, 20.23], [0.25, 2.19, 20.43], [3.35, 7.78, 20.43], [6.86, 5.75, 21.6], [-0.28, 8.07, 21.7], [2.72, 0.82, 22.07], [0.69, 5.98, 22.75], [6.35, 0.74, 22.85], [4.32, 5.9, 23.53], [6.77, 6.83, 23.89], [0.18, 0.96, 24.0], [3.17, 7.23, 25.06], [6.74, 4.53, 25.21], [4.03, 2.69, 25.45], [2.11, 3.95, 25.5], [4.29, 5.14, 25.99], [-0.24, 6.35, 26.13], [5.59, 7.37, 26.09], [1.57, 1.06, 27.26], [6.53, 2.28, 29.22], [3.09, 3.28, 27.7], [5.13, 4.59, 28.32], [3.18, 5.79, 28.09], [0.86, 3.79, 29.18], [4.61, 1.15, 28.39], [7.04, 7.33, 29.74], [0.63, 1.27, 29.37], [2.67, 2.58, 30.07], [1.2, 7.34, 30.07], [6.0, 7.34, 50.86], [0.3, 1.2, 49.97], [6.42, 1.2, 48.39], [-0.11, 7.33, 48.38], [6.0, 7.33, 46.8], [0.31, 1.2, 45.99], [6.0, 7.33, 43.89], [0.31, 1.2, 43.08], [6.42, 1.2, 41.52], [-0.11, 7.33, 41.51], [6.0, 7.33, 39.95], [0.31, 1.2, 39.13], [6.0, 7.33, 37.04], [0.3, 1.2, 36.23], [6.44, 1.19, 34.61], [-0.13, 7.4, 34.6], [6.01, 7.31, 32.97], [0.29, 1.38, 32.1], [1.92, 7.34, 50.86], [4.38, 1.2, 49.97], [2.34, 1.2, 48.39], [3.97, 7.33, 48.38], [1.92, 7.33, 46.8], [4.38, 1.2, 45.99], [1.93, 7.33, 43.89], [4.38, 1.2, 43.08], [2.34, 1.2, 41.52], [3.97, 7.33, 41.51], [1.93, 7.33, 39.95], [4.38, 1.2, 39.13], [1.93, 7.33, 37.04], [4.4, 1.19, 36.21], [2.33, 1.2, 34.64], [3.99, 7.32, 34.65], [1.93, 7.32, 33.08], [4.4, 1.11, 32.19], [6.27, 3.25, 50.86], [0.03, 5.29, 49.97], [6.14, 5.29, 48.39], [0.17, 3.25, 48.38], [6.28, 3.24, 46.8], [0.03, 5.29, 45.99], [6.28, 3.24, 43.89], [0.03, 5.29, 43.08], [6.14, 5.29, 41.52], [0.17, 3.24, 41.51], [6.28, 3.24, 39.95], [0.03, 5.29, 39.13], [6.28, 3.24, 37.04], [0.01, 5.29, 36.19], [6.1, 5.29, 34.67], [0.17, 3.19, 34.7], [6.26, 3.23, 33.03], [0.0, 5.21, 32.4], [2.2, 3.25, 50.86], [4.1, 5.29, 49.97], [2.07, 5.29, 48.39], [4.25, 3.25, 48.38], [2.2, 3.24, 46.8], [4.11, 5.29, 45.99], [2.21, 3.24, 43.89], [4.11, 5.29, 43.08], [2.07, 5.29, 41.52], [4.24, 3.24, 41.51], [2.21, 3.24, 39.95], [4.11, 5.29, 39.13], [2.21, 3.24, 37.04], [4.12, 5.29, 36.23], [2.1, 5.29, 34.69], [4.26, 3.23, 34.64], [2.21, 3.29, 33.12], [4.11, 5.29, 32.14]], "relaxed_positions_A": [[5.01, 5.8, 6.74], [3.11, 3.16, 7.58], [5.43, 4.1, 8.4], [7.03, 5.81, 7.85], [1.71, 4.21, 9.16], [5.54, 1.68, 8.74], [2.64, 7.87, 9.32], [1.18, 0.81, 9.29], [3.16, 2.19, 9.93], [7.37, 3.02, 9.55], [4.41, 4.62, 10.36], [0.35, 6.11, 11.42], [6.15, 7.09, 11.43], [2.14, 0.2, 11.54], [4.25, 1.51, 12.08], [2.25, 2.63, 12.23], [7.84, 0.73, 12.38], [2.79, 6.32, 12.39], [6.31, 4.3, 13.55], [7.31, 6.61, 13.65], [1.61, 7.54, 14.02], [0.14, 4.53, 14.7], [5.24, 7.46, 14.8], [3.77, 4.44, 15.48], [6.21, 5.37, 15.85], [7.22, 7.68, 15.95], [2.58, 5.66, 17.11], [6.24, 3.07, 17.12], [3.7, 1.15, 17.32], [1.72, 2.32, 17.34], [3.79, 3.6, 17.97], [7.42, 4.9, 18.03], [5.0, 5.89, 18.08], [0.93, 7.55, 19.47], [7.21, 0.36, 19.52], [2.69, 1.66, 19.58], [4.77, 2.94, 20.21], [2.79, 4.11, 20.23], [0.25, 2.19, 20.43], [3.35, 7.78, 20.43], [6.86, 5.75, 21.6], [-0.28, 8.07, 21.7], [2.72, 0.82, 22.07], [0.69, 5.98, 22.75], [6.35, 0.74, 22.85], [4.32, 5.9, 23.53], [6.77, 6.83, 23.89], [0.18, 0.96, 24.0], [3.17, 7.21, 25.11], [6.8, 4.54, 25.23], [4.19, 2.69, 25.5], [2.24, 3.92, 25.47], [4.36, 5.16, 26.01], [-0.18, 6.4, 26.08], [5.6, 7.39, 26.11], [1.77, 1.02, 27.18], [6.75, 2.22, 28.52], [3.16, 3.24, 27.74], [5.2, 4.55, 28.38], [3.27, 5.81, 28.1], [0.91, 3.9, 28.91], [4.66, 1.13, 28.46], [7.22, 7.48, 29.68], [0.78, 1.39, 29.21], [2.58, 2.85, 30.19], [1.34, 7.57, 30.17], [5.91, 7.65, 50.92], [0.22, 1.51, 50.03], [6.33, 1.51, 48.45], [-0.19, 7.64, 48.44], [5.91, 7.64, 46.86], [0.22, 1.5, 46.05], [5.92, 7.64, 43.96], [0.22, 1.5, 43.14], [6.33, 1.5, 41.58], [-0.19, 7.64, 41.57], [5.92, 7.64, 40.01], [0.22, 1.5, 39.2], [5.92, 7.64, 37.1], [0.21, 1.5, 36.3], [6.33, 1.49, 34.69], [-0.23, 7.69, 34.68], [5.93, 7.63, 33.03], [0.15, 1.64, 32.2], [1.84, 7.65, 50.92], [4.29, 1.51, 50.03], [2.26, 1.51, 48.45], [3.88, 7.64, 48.44], [1.84, 7.64, 46.86], [4.3, 1.5, 46.05], [1.84, 7.64, 43.96], [4.3, 1.5, 43.14], [2.26, 1.5, 41.58], [3.88, 7.64, 41.57], [1.84, 7.64, 40.01], [4.3, 1.5, 39.2], [1.84, 7.64, 37.1], [4.3, 1.5, 36.29], [2.25, 1.51, 34.7], [3.9, 7.66, 34.7], [1.84, 7.64, 33.2], [4.3, 1.49, 32.22], [6.19, 3.56, 50.92], [-0.06, 5.6, 50.03], [6.06, 5.59, 48.45], [0.08, 3.55, 48.44], [6.19, 3.55, 46.86], [-0.05, 5.59, 46.05], [6.2, 3.55, 43.96], [-0.06, 5.59, 43.14], [6.06, 5.59, 41.58], [0.08, 3.55, 41.57], [6.2, 3.55, 40.01], [-0.05, 5.59, 39.2], [6.2, 3.55, 37.1], [-0.07, 5.6, 36.27], [6.03, 5.61, 34.75], [0.07, 3.51, 34.78], [6.18, 3.55, 33.2], [-0.06, 5.5, 32.44], [2.11, 3.56, 50.92], [4.02, 5.6, 50.03], [1.98, 5.59, 48.45], [4.16, 3.55, 48.44], [2.12, 3.55, 46.86], [4.02, 5.59, 46.05], [2.12, 3.55, 43.96], [4.02, 5.59, 43.14], [1.98, 5.59, 41.58], [4.16, 3.55, 41.57], [2.12, 3.55, 40.01], [4.02, 5.59, 39.2], [2.12, 3.55, 37.1], [4.02, 5.6, 36.29], [2.0, 5.61, 34.76], [4.16, 3.54, 34.73], [2.1, 3.59, 33.22], [4.02, 5.6, 32.25]], "largest_force_eV_per_A": 0.075}, "notes_on_the_results": {"warnings": ["Alone, the slab of V₂Se₉ has states deep in its gap, as a face that isn't fully reconstructed does. Its bare levels, the dipole and the work may therefore be far from a real surface's, and so may the line-up where the crystals hardly bond.", "The joined cell has next to no gap in r²SCAN, so the offsets depend on how the states there are filled.", "The joined cell has rearranged, moving an atom of Se in V₂Se₉ by 1.5 Å, and another search could end elsewhere."]}, "run_times": ["structure search with the learned potential PET-MAD and D3 (138 atoms): 405 s on 16 vCPUs (AMD EPYC).", "r²SCAN+rVV10 potentials and edges of a bulk crystal in our DFT code, 2 runs (6 to 22 atoms): 9 to 25 s each on 16 vCPUs (Intel Xeon).", "HSE06 band edges of a bulk crystal in our DFT code (22 atoms): 12 s on 60 vCPUs (AMD EPYC).", "HSE06 band edges of a bulk crystal in our DFT code (6 atoms): 19 s on 16 vCPUs (Intel Xeon).", "r²SCAN+rVV10 relaxation of a slab in our DFT code, 3 runs (66 to 138 atoms): 139 to 810 s each on 16 vCPUs (Intel Xeon).", "r²SCAN+rVV10 single point of a slab in our DFT code, 3 runs (66 to 138 atoms): 75 to 981 s each on 16 vCPUs (AMD EPYC, Intel Xeon)."]}